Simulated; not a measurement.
{"series": "Adsorption of SiMe3(NEt2) on TiN(111)", "what_changes": "how the surface is ended", "about": "These values are gathered from the members' own records, and the series may have further members that aren't given here. A pair of members is compared in the methods that have both. The methods disagree on it if two put it in opposite orders, each by more than any stated margin, and it's otherwise too close to tell if one is within that margin. Signs are counted likewise. A percentage is null where the mean size is within the margin. Agreement between methods doesn't show that they're right.", "quantities": [{"quantity": "adsorption energy, in eV", "methods_and_checks": ["Plane-wave PAW DFT, with one adsorbate in a periodic slab's cell. A learned potential proposed the poses, r²SCAN+rVV10 relaxed the best, and the other functionals took its lowest structure, which they relaxed again on metals and left as it was elsewhere, so another form may be lower in them. Each value is for the lowest structure found in which the adsorbate stays whole, counted from the clean slab and the free adsorbate, and is negative for binding. A member that reacted in every start, or in effect in its lowest structure, is missing. Reactions weren't searched for and no barrier was calculated, so a member with no remark on a lower product may be only metastable too. Members can also differ in their cell, as each one's coverage shows, and unlike surfaces in their slab's thickness and in how fully they're ended."], "members": [{"member": "TiN(111), with a full layer of NH in the places of the next N", "note": "1.1 per nm²; no bond to the surface; its class is unchecked against measurements", "r²SCAN+rVV10": -0.71, "rev-vdW-DF2": -0.62, "vdW-DF2": -0.64}, {"member": "TiN(111), with a full layer of O in the places of the next N", "note": "1.1 per nm²; N bonded to the surface's Ti at 2.15 Å, with 3 Ti–N bonds of the slab opened; its class is unchecked against measurements", "r²SCAN+rVV10": -1.23, "rev-vdW-DF2": -1.07, "vdW-DF2": -1.59}, {"member": "TiN(111), with a full layer of O in the places of the next N, and H on one O in three", "note": "1.1 per nm²; hydrogen-bonded; its class is unchecked against measurements", "r²SCAN+rVV10": -1.21, "rev-vdW-DF2": -1.09, "vdW-DF2": -0.97}], "agreement": {"margin": 0.05, "all methods": {"on_each_member's_sign": {"agree": 3, "disagree": 0}, "on_each_pair's_order": {"agree": 2, "disagree": 0, "too_close_to_tell": 1}}, "rev-vdW-DF2 against r²SCAN+rVV10": {"on_each_member's_sign": {"agree": 3, "disagree": 0}, "on_each_pair's_order": {"agree": 2, "disagree": 0, "too_close_to_tell": 1}, "mean_difference": 0.123, "mean_absolute_difference_as_percent_of_the_mean_size": 11.7, "mean_absolute_difference_in_changes_between_members_as_percent_of_their_mean_size": 13.5}, "vdW-DF2 against r²SCAN+rVV10": {"on_each_member's_sign": {"agree": 3, "disagree": 0}, "on_each_pair's_order": {"agree": 2, "disagree": 0, "too_close_to_tell": 1}, "mean_difference": -0.0167, "mean_absolute_difference_as_percent_of_the_mean_size": 21.3, "mean_absolute_difference_in_changes_between_members_as_percent_of_their_mean_size": 115.4}}}]}